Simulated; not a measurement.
{"formula": "ZnSnTeO6", "space_group": "P-31c", "property": "Bader charges", "method": {"name": "r²SCAN, with Bader's analysis of the density", "program": "our DFT code", "known_error": "In our tests on over 100 crystals, our DFT code's and VASP's mean charges of an element differed by 0.01 e in the median, and by about 0.3 e at most, in perchlorates, where our DFT code's match a calculation with all the electrons."}, "notes": ["A Bader charge is not an oxidation state: in a salt it's usually smaller, and in an alloy it also counts how the atoms share the space.", "Our own script averages the atoms' charges, and gives any maximum of the density on a bond between two like atoms of a non-metal or metalloid to those atoms.", "The values leave out spin–orbit coupling.", "The remaining notes are on the crystal's structure and ground state.", "The gap of an oxide of Zn, Cd, In or tetravalent Sn in r²SCAN is often half the real one."], "values": {"mean_charges_e": {"Zn": 1.46, "Sn": 2.57, "Te": 3.4, "O": -1.24}, "mean_basin_volumes_Å3": {"Zn": 9.6, "Sn": 9.9, "Te": 8.5, "O": 12.8}}, "structure": {"cell": {"a": 5.208, "c": 8.935}, "sites": [["Zn", "2b", 0, 0, 0], ["Sn", "2c", "1/3", "2/3", 0.25], ["Te", "2d", "2/3", "1/3", 0.25], ["O", "12i", 0.019, 0.3602, 0.631]], "relaxed_in": "r²SCAN", "starting_structure": "a guess, made by putting other elements into a known structure and scaling its cell"}, "ground_state": {"method": "r²SCAN", "program": "our DFT code", "energy_above_hull_meV_per_atom": 72, "magnetic_order": "none"}, "notes_on_the_results": {"notes": ["The remaining notes are on the crystal's structure and ground state.", "The crystal lies 72 meV per atom above another structure of this formula, one built by analogy with a form of MnSnTeO₆, in space group P321."]}, "run_times": {"this_property": ["Our DFT code, r²SCAN single point with Bader charges (18 atoms, 245 k-points): 21 s on 4 vCPUs (AMD EPYC)."]}}